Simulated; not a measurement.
{"formula": "Ca2PtZn3", "space_group": "P6_3/mmc", "property": "Bader charges", "method": {"name": "r²SCAN, with Bader's analysis of the density", "program": "our DFT code", "known_error": "In our tests on over 100 crystals, our DFT code's and VASP's mean charges of an element differed by 0.01 e in the median, and by about 0.3 e at most, in perchlorates, where our DFT code's match a calculation with all the electrons."}, "notes": ["A Bader charge is not an oxidation state: in a salt it's usually smaller, and in an alloy it also counts how the atoms share the space.", "Our own script averages the atoms' charges, and gives any maximum of the density on a bond between two like atoms of a non-metal or metalloid to those atoms.", "Electrons between the atoms, as in an electride, count as an atom's unless the density has a maximum there.", "The values leave out spin–orbit coupling."], "values": {"mean_charges_e": {"Ca": 1.32, "Pt": -1.65, "Zn": -0.33}, "mean_basin_volumes_Å3": {"Ca": 13.9, "Pt": 28.0, "Zn": 19.1}}, "structure": {"cell": {"a": 5.401, "c": 8.95}, "sites": [["Ca", "4f", "1/3", "2/3", 0.0544], ["Pt", "2a", 0, 0, 0], ["Zn", "6h", 0.8364, 0.6728, 0.25]], "relaxed_in": "r²SCAN", "starting_structure": "a guess, made by putting other elements into another crystal's structure, and relaxing or resizing it with learned potentials"}, "ground_state": {"method": "r²SCAN", "program": "our DFT code", "energy_above_hull_meV_per_atom": 0, "magnetic_order": "none"}, "run_times": {"this_property": ["Our DFT code, r²SCAN single point with Bader charges (12 atoms, 486 k-points): 28 s on 4 vCPUs (AMD EPYC)."]}}